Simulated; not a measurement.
{"title": "Diffusion of Si through Mo₂C, as an interstitial", "series": ["Guests in Mo₂C, between the sites", "Si in conducting carbides, between the sites"], "method": "Plane-wave PAW DFT in our DFT code, in a neutral periodic cell of the ideal crystal, of fixed size, at 0 K, with no zero-point energy or spin–orbit coupling. The learned potential PET-OMat-S 1.0 proposed starting structures, and gives none of the values. r²SCAN relaxed them with quicker settings: a 2×2×2 k-mesh, a smearing of 0.2 eV, coarser grids, larger cores for a host's late metals, and plane waves that fade out around 390 eV. r²SCAN's energies are single points at those structures, on a 6×6×5 mesh (interpolated from a coarser one) with that cutoff at 450 eV and a search for lower electronic and magnetic states, and are extrapolated from a smearing of 0.1 eV to none. PBEsol, RPBE and optB86b-vdW gave single points on the coarse mesh, with spin only where r²SCAN has moments and with those structures stretched to each one's own lattice, and take r²SCAN's correction for the mesh. HSE06 did likewise at r²SCAN's lattice, for r²SCAN's lowest form and highest saddle alone, though a hybrid on so coarse a mesh is unreliable in a conductor.", "search": "The potential found 11 forms and tried 74 paths between them. r²SCAN then made 24 relaxations, screened the saddles that could matter by single points, and made 32 climbing-image elastic bands, from bent starts. No saddle's vibrations were calculated. The search lets the guest push out a host atom that stays near, but adds no other defect to the ideal crystal. This is diffusion through the perfect lattice, while in a real film grain boundaries are often much faster.", "definitions": "The migration barrier is the highest saddle of the lowest path found on which the guest can travel without end, over the defect's lowest form. The highest saddle over the guest's own element is the solution energy plus the barrier. The guest comes from diamond-cubic Si. The host's formation energy takes its carbon from diamond. A relaxation volume is by how much the defect would swell the crystal at a fixed shape (which the bulk modulus also assumes), and directions are on the conventional cell's three axes.", "known_errors": "Interstitials' barriers in compounds haven't been checked against measurements. In tests, a final mesh 1.6 times as dense moved 9 barriers by 0.01 eV on average (0.4% of their size, and 0.03 eV at most), and 21 vacancies' formation energies by 0.03 eV on average (1.4% of their size, and 0.13 eV at most). Cells of twice the size moved 14 barriers by 0.09 eV on average (3.0% of their size, and 0.39 eV at most), and 12 vacancies' formation energies by 0.07 eV on average (2.3% of their size, and 0.29 eV at most). VASP in our DFT code's place moved 7 barriers by 0.01 eV on average (0.3% of their size, and 0.02 eV at most), and 4 vacancies' formation energies by 0.01 eV on average (0.3% of their size, and 0.02 eV at most). The search can miss a lower path or form. Of 53 routes that a test searched again, twice as hard and with other potentials, 4 ended with a saddle or a resting form over 0.1 eV lower, and 2 with one that much higher, by up to 23% of the barrier. ", "host": {"name": "Mo₂C", "structure": "anti-α-PbO₂ type", "space_group": "Pbcn (60)", "r²SCAN lattice constants, Å": [4.725, 6.052, 5.209], "r²SCAN bulk modulus, GPa": 308, "supercell": "144 sites, at least 12.05 Å from their images", "formation energy, eV per atom": {"r²SCAN": -0.17, "PBEsol": -0.2, "RPBE": -0.18, "optB86b-vdW": -0.19}, "r²SCAN mean Bader charges, e": {"Mo": 0.8, "C": -1.61}, "r²SCAN chemical potentials, in eV from the pure elements'": {"Mo-rich": {"Mo": 0.0, "C": -0.51}, "C-rich": {"Mo": -0.25, "C": 0.0}}}, "values": {"migration barrier, eV": {"r²SCAN": 1.53, "PBEsol": 1.49, "RPBE": 1.45, "optB86b-vdW": 1.47, "HSE06": 1.44}, "solution energy, eV": {"r²SCAN": 3.59, "PBEsol": 3.49, "RPBE": 3.55, "optB86b-vdW": 3.51}, "highest saddle over the guest's own element, eV": {"r²SCAN": 5.12, "PBEsol": 4.98, "RPBE": 4.99, "optB86b-vdW": 4.98}, "directions": "That barrier is for travel along [0 0 1] or any equivalent.", "migration barrier within the (0 1 0) plane or any equivalent, eV": {"r²SCAN": 2.35, "PBEsol": 2.52, "RPBE": 2.26, "optB86b-vdW": 2.41}, "migration barrier in all three dimensions, eV": {"r²SCAN": 2.5, "PBEsol": 2.69, "RPBE": 2.45, "optB86b-vdW": 2.53}, "agreement": "r²SCAN, PBEsol, RPBE and optB86b-vdW put the migration barrier from 1.45 to 1.53 eV, a spread of 5% of r²SCAN's value."}, "rates": {"about": "Each is log₁₀ of a rate in s⁻¹, as ν exp(−E/kT) with that functional's energy. ν is 5.4 THz, the frequency in a sine-shaped well of the limiting hop's r²SCAN height, length and mass. That leaves out the entropy and the number of equivalent hops, which can add two or more decades, and an error of 0.1 eV is 0.75 decades at 400 °C.", "one interstitial's passages over the highest saddle": {"100 °C": {"r²SCAN": -7.9, "PBEsol": -7.4, "RPBE": -6.8, "optB86b-vdW": -7.1}, "400 °C": {"r²SCAN": 1.3, "PBEsol": 1.6, "RPBE": 1.9, "optB86b-vdW": 1.8}, "800 °C": {"r²SCAN": 5.6, "PBEsol": 5.7, "RPBE": 5.9, "optB86b-vdW": 5.9}}}, "the lowest form, in r²SCAN": {"form": "The guest lies off the sites, 1.96 Å from the nearest.", "guest's nearest atoms' distances, Å": {"C": [2.02], "Mo": [2.29, 2.31, 2.35, 2.35, 2.37, 2.39]}, "guest's Bader charge, e": 0.46, "guest's Bader volume, Å³": 10.0, "guest's moment, μB": 0.0, "relaxation volume, Å³": 13.7, "atoms around the guest (x y z from it, Å)": "C -2.02 -0.01 -0.02; Mo -1.09 1.80 0.91; Mo -1.07 -0.11 -2.04; Mo -1.11 -1.80 1.02; Mo 1.49 -0.09 1.82; Mo 1.48 1.62 -0.89; Mo 1.48 -1.63 -0.94; C 2.64 0.00 -0.02; C 0.20 -1.58 2.63; C 0.22 -3.07 -0.02; C 0.26 -1.58 -2.68; C 0.25 3.12 -0.03"}, "the highest saddle, in r²SCAN": {"on a hop in which": "the guest moves 3.0 Å", "guest's nearest atoms' distances, Å": {"Mo": [2.18, 2.24, 2.4, 2.47, 2.78], "C": [2.21, 2.35, 2.73]}, "guest's Bader charge, e": 0.83, "guest's Bader volume, Å³": 9.8, "guest's moment, μB": 0.0, "relaxation volume, Å³": 14.6, "atoms around the guest (x y z from it, Å)": "Mo 1.22 -1.55 -0.93; C 1.74 -0.77 1.12; Mo -1.98 0.96 0.42; C 1.77 0.63 -1.41; Mo 0.60 0.82 2.17; Mo 0.68 2.32 -0.50; C -0.56 2.37 1.23; Mo -1.66 -2.21 0.24; Mo -1.66 -0.75 -2.30; C -0.59 -2.44 -1.56; Mo 2.99 0.70 0.28; Mo 0.68 -2.32 2.04; C -2.94 -0.77 1.19; Mo 0.67 0.69 -3.14; C -2.93 0.72 -1.44; Mo -1.72 -0.76 2.88"}, "path": {"about": "Energies here are r²SCAN's with the quicker settings, over form A, which is the lowest with the final ones. These hops can be repeated without end, and each round advances the guest by 2.6 Å along [0 0 1] on average.", "forms": {"A": {"energy, eV": 0.0, "form": "The guest lies off the sites, 1.96 Å from the nearest."}}, "hops": [{"from": "A", "to": "A", "in which": "the guest moves 3.0 Å", "top, eV": 1.53}, {"from": "A", "to": "A", "in which": "the guest moves 0.44 Å", "top, eV": 0.06}]}, "run_times": ["r²SCAN relaxation of the perfect supercell, in our DFT code (144 atoms): 133 s on 16 vCPUs (AMD EPYC).", "r²SCAN single points at the full cutoff, on the fine mesh with a search for lower electronic states, and on the coarse mesh, in our DFT code, 6 runs (144 to 145 atoms): 617 to 1,337 s each on 32 vCPUs (AMD EPYC, Intel Xeon).", "single points in PBEsol, RPBE, optB86b-vdW, in our DFT code, 2 runs (144 to 145 atoms): 395 to 1,508 s each on 8 vCPUs (AMD EPYC).", "relaxations of a reference crystal or molecule in each functional, in our DFT code, 8 runs (1 to 12 atoms): 5 to 66 s each on 8 vCPUs (AMD EPYC, Intel Xeon).", "a search for forms and paths with the learned potential PET-OMat-S 1.0, which only proposes structures (145 atoms): 1,223 s on 8 vCPUs (AMD EPYC).", "a stretch of the search for the lowest path, which is many r²SCAN relaxations and elastic bands, in our DFT code, 10 runs (145 atoms): 2,061 to 8,082 s each on 16 vCPUs (AMD EPYC, Intel Xeon).", "single points in HSE06, in our DFT code (145 atoms): 69 s on one H100."]}